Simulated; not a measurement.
{"series": "Adsorption of the hydrides of C, N, O and F on bare α-MoO₃(010)", "what_changes": "the element", "about": "These values are gathered from the members' own records, and the series may have further members that aren't given here. A pair of members is compared in the methods that have both. The methods disagree on it if two put it in opposite orders, each by more than any stated margin, and it's otherwise too close to tell if one is within that margin. Signs are counted likewise. A percentage is null where the mean size is within the margin. Agreement between methods doesn't show that they're right.", "quantities": [{"quantity": "adsorption energy, in eV", "methods_and_checks": ["Plane-wave PAW DFT, with one adsorbate in a periodic slab's cell. A learned potential proposed the poses, r²SCAN+rVV10 relaxed the best, and the other functionals took its lowest structure, which they relaxed again on metals and left as it was elsewhere, so another form may be lower in them. Each value is for the lowest structure found in which the adsorbate stays whole, counted from the clean slab and the free adsorbate, and is negative for binding. A member that reacted in every start, or in effect in its lowest structure, is missing. Reactions weren't searched for and no barrier was calculated, so a member with no remark on a lower product may be only metastable too. Members can also differ in their cell, as each one's coverage shows, and unlike surfaces in their slab's thickness and in how fully they're ended."], "members": [{"member": "CH4", "note": "0.8 per nm²; no bond to the surface", "r²SCAN+rVV10": -0.12, "rev-vdW-DF2": -0.08, "RPBE-D3": -0.11, "HSE06-D3": -0.12, "ωB97M-V": -0.13}, {"member": "NH3", "note": "0.8 per nm²; no bond to the surface", "r²SCAN+rVV10": -0.38, "rev-vdW-DF2": -0.28, "RPBE-D3": -0.28, "HSE06-D3": -0.31, "ωB97M-V": -0.37}, {"member": "H2O", "note": "0.8 per nm²; hydrogen-bonded", "r²SCAN+rVV10": -0.37, "rev-vdW-DF2": -0.25, "RPBE-D3": -0.21, "HSE06-D3": -0.25, "ωB97M-V": -0.34}, {"member": "HF", "note": "0.8 per nm²; hydrogen-bonded; its class is unchecked against measurements", "r²SCAN+rVV10": -0.3, "rev-vdW-DF2": -0.19, "RPBE-D3": -0.13, "HSE06-D3": -0.17, "ωB97M-V": -0.25}], "agreement": {"margin": 0.05, "all methods": {"on_each_member's_sign": {"agree": 4, "disagree": 0}, "on_each_pair's_order": {"agree": 4, "disagree": 0, "too_close_to_tell": 2}}, "rev-vdW-DF2 against r²SCAN+rVV10": {"on_each_member's_sign": {"agree": 4, "disagree": 0}, "on_each_pair's_order": {"agree": 5, "disagree": 0, "too_close_to_tell": 1}, "mean_difference": 0.0925, "mean_absolute_difference_as_percent_of_the_mean_size": 31.6, "mean_absolute_difference_in_changes_between_members_as_percent_of_their_mean_size": 29.4}, "RPBE-D3 against r²SCAN+rVV10": {"on_each_member's_sign": {"agree": 4, "disagree": 0}, "on_each_pair's_order": {"agree": 4, "disagree": 0, "too_close_to_tell": 2}, "mean_difference": 0.11, "mean_absolute_difference_as_percent_of_the_mean_size": 37.6, "mean_absolute_difference_in_changes_between_members_as_percent_of_their_mean_size": 63.5}, "HSE06-D3 against r²SCAN+rVV10": {"on_each_member's_sign": {"agree": 4, "disagree": 0}, "on_each_pair's_order": {"agree": 4, "disagree": 0, "too_close_to_tell": 2}, "mean_difference": 0.08, "mean_absolute_difference_as_percent_of_the_mean_size": 27.4, "mean_absolute_difference_in_changes_between_members_as_percent_of_their_mean_size": 51.8}, "ωB97M-V against r²SCAN+rVV10": {"on_each_member's_sign": {"agree": 4, "disagree": 0}, "on_each_pair's_order": {"agree": 5, "disagree": 0, "too_close_to_tell": 1}, "mean_difference": 0.02, "mean_absolute_difference_as_percent_of_the_mean_size": 8.5, "mean_absolute_difference_in_changes_between_members_as_percent_of_their_mean_size": 23.5}}}]}